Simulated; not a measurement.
{"series": "Thermal ALD on hexagonal MoSi₂(10-11) with SiHCl3 and then H2", "what_changes": "the metal's precursor", "about": "These values are gathered from the members' own records, and the series may have further members that aren't given here. A pair of members is compared in the methods that have both. The methods disagree on it if two put it in opposite orders, each by more than any stated margin, and it's otherwise too close to tell if one is within that margin. Signs are counted likewise. A percentage is null where the mean size is within the margin. Agreement between methods doesn't show that they're right.", "quantities": [{"quantity": "the lowest temperature at which the precursor by itself goes on depositing its metal, or a carbide, nitride, oxide or phosphide of it, in K", "methods_and_checks": ["Our own mean-field simulations of thermal ALD on one face of the film, every 25 °C from 50 to 650 °C, with rate constants from plane-wave DFT: rev-vdW-DF2's structures and vibrations, and each functional's single points. Doses are 10 Pa of the precursor for 2 s and 100 Pa of each co-reactant for 10 s. optB88-vdW is close kin to rev-vdW-DF2, and RPBE has no dispersion, which can give a molecule a false barrier to landing. The model has only the film's own surface and buries free carbon only where a quantity says so, so it can miss the decomposition that ends a real window. It assumes that by-products never return, so that an uphill cycle can run, that a dose of Si or B limits itself, and that just one layer of a compound film can react in a cycle, and mixes freely. It also assumes that H and a co-reactant's own species don't crowd the precursor's, though in DFT's layers they do. Many windows rest on that, so a note gives rev-vdW-DF2's value with shared crowding where it differs. Each cycle has its own list of steps, whose choice can change a carbon-bearing precursor's growth hundreds of times, and decide whether there is any. A full layer can jam, since a step's products need their whole size in it, which can give a false lack of growth. Growth can be very sensitive to those sizes: making one residue 7% smaller cut one cycle's a hundredfold, and giving fragments that differ only in H their own sizes, in place of one, moved some onsets by over 200 K, in several functionals alike. Growth counts as the film's where it's near its composition, the precursor doesn't go on depositing with its residues, and no one foreign solid stays favoured, with over one atom a nm² of its foreign elements on the face, through all the doses (in unlimited growth, the precursor's) of the last cycle, or of most of the last ones where they swing. One usually is after some dose, so a real film may be impure. Growth doesn't count as self-limited where a longer dose of the precursor, or of a co-reactant with Al or Zn, was found to raise the deposit steeply, to several layers. All four functionals put every checked deposition from a halide, a carbonyl or RuO4 too far uphill, by about half of its enthalpy's mean size, so a lack of growth, or etching, may be false even where they agree. This model missed our pass mark against published processes (70% of each outcome right, and temperatures within 50 K, better than guessing their median and 75% in order). So did an earlier version, whose cases guided its changes. It ran at its own doses, on flat faces, and is fitted to no case, but wasn't built blind to any. Growth counted, self-limited or not, at any temperature that the paper tried, unless one foreign solid stayed favoured. The figures are rev-vdW-DF2's. Its new cases are too few for a pass. Of 6 processes that grew the metal, it grew it in 3, but all of those are just old cases with one more dose. In 6 that grew an oxide or a nitride, it grew no metal, but nothing else either. For 7 precursors, its temperatures of decomposition were a mean 219 K from the published ones (42% of the absolute temperature; +162 K with its sign), or 120 K (23%; +40 K) if their carbon can become graphite, against 85 K for guessing their median. Many of the published ones are only upper bounds, and one is disputed. On the old cases, which are no test of the changes, it grew the metal in 19 of the 24 that did (RPBE in 4, and rev-vdW-DF2 in 2 if every adsorbate crowds every other), and wrongly in 3 of the 11 that didn't. It was off by 78 K (16%; +58 K) in 18 lowest reported temperatures of growth, against 47 K for guessing, and by 267 K (50%; +255 K) in 8 of decomposition, or 126 K (24%; +37 K) with graphite, against 86 K. Temperatures outside 50 to 650 °C count as those ends, and without graphite 9 of the 15 precursors didn't decompose below 650 °C. Most of the processes that grew the metal burn the ligands of Ru, Rh or Ir, and none confirms the model's growth from a chloride, or of a silicide or an aluminide. The model also missed our pass mark on published processes for Co, Cu, Ni, Pt, W and four nitrides, with no silicide or aluminide among them. They were listed beforehand, but the model was then changed after runs on closely related cycles, and a few weren't calculated. In rev-vdW-DF2 it grew the metal in 13 of 15 that did (7 if every adsorbate crowds every other, and 4 in RPBE), though two of those were only a Cu precursor's own decomposition. The count stayed at 13 until more of nitrogen's steps were added, which made it 14, but that came after these results had been seen, so the gain is no test. It grew the metal in just 2 of 12 more that had been set aside as poorer tests. It grew a conducting nitride in 2 of 10 that did, and only from 450 °C. Of 28 that gave an oxide, another nitride or nothing, it wrongly grew the conductor in 11 (4 with that crowding), and nothing in 14. With O₂ or O₃ as the only co-reactant, all 12 processes of Co, Cu, Ni and W really gave oxides, but it gave the metal in 7. It was off by a mean 122 K (23% of the absolute temperature; +89 K with its sign) in 11 lowest reported temperatures of growth, most of all on the nitrides, against 79 K for guessing their median. In 11 temperatures of decomposition, many only bounds and none on Cu or Ni, it was off by 264 K (51%; +264 K), or 135 K (26%; +84 K) with graphite, against 66 K. Those figures count as 650 °C the 2 that didn't grow below that, and the 7 that didn't decompose (1 with graphite)."], "members": [{"member": "Mo((CH3)3CN)2(N(CH3)2)2", "note": "No temperature can be given in RPBE. Any metal from the precursor by itself grows at this compound face's rates, though it would soon cover the face, so such growth may be false. The precursor's carbon has no sink in the model's main runs, so any that stays shuts the face, and limits the growth by assumption. A lack of deposition by the precursor alone, or a window's upper end, is therefore no sign that it's stable. In the other limit, if its carbon can also become graphite with no barrier, which may be too easy, the precursor alone first goes on depositing at 550 °C in rev-vdW-DF2. Only bare C atoms and chains become graphite, so any other fragments can jam the face, and delay that by over 100 K. Near or below the simulated amounts of N*, DFT's layers rebuild the face or react, so their saturation is unsure, and a real face may go on reacting.", "r²SCAN+rVV10": 923.0}, {"member": "Mo(C6H6)2", "note": "No temperature can be given in rev-vdW-DF2, r²SCAN+rVV10, optB88-vdW and RPBE. The precursor's carbon has no sink in the model's main runs, so any that stays shuts the face, and limits the growth by assumption. A lack of deposition by the precursor alone, or a window's upper end, is therefore no sign that it's stable. In the other limit, if its carbon can also become graphite with no barrier, which may be too easy, the precursor alone first goes on depositing at 525 °C in rev-vdW-DF2. Only bare C atoms and chains become graphite, so any other fragments can jam the face, and delay that by over 100 K."}, {"member": "Mo(CO)6", "note": "No temperature can be given in rev-vdW-DF2, r²SCAN+rVV10, optB88-vdW and RPBE. The precursor's carbon has no sink in the model's main runs, so any that stays shuts the face, and limits the growth by assumption. A lack of deposition by the precursor alone, or a window's upper end, is therefore no sign that it's stable. In the other limit, if its carbon can also become graphite with no barrier, which may be too easy, the precursor alone still stops up to 650 °C in rev-vdW-DF2. Other residues, or fragments that don't reach bare C, can still shut the face, so that is no sign of stability either."}, {"member": "Mo(N(CH3)2)4", "note": "No temperature can be given in RPBE. Perhaps lower in rev-vdW-DF2 and optB88-vdW. Any metal from the precursor by itself grows at this compound face's rates, though it would soon cover the face, so such growth may be false. The precursor's carbon has no sink in the model's main runs, so any that stays shuts the face, and limits the growth by assumption. A lack of deposition by the precursor alone, or a window's upper end, is therefore no sign that it's stable. In the other limit, if its carbon can also become graphite with no barrier, which may be too easy, the precursor alone first goes on depositing at 50 °C in rev-vdW-DF2. Only bare C atoms and chains become graphite, so any other fragments can jam the face, and delay that by over 100 K. Near or below the simulated amounts of N*, DFT's layers rebuild the face or react, so their saturation is unsure, and a real face may go on reacting.", "rev-vdW-DF2": 323.0, "r²SCAN+rVV10": 348.0, "optB88-vdW": 323.0}, {"member": "Mo(PF3)6", "note": "None up to 923 K in rev-vdW-DF2, r²SCAN+rVV10, optB88-vdW and RPBE."}, {"member": "MoBr4", "note": "None up to 923 K in r²SCAN+rVV10 and RPBE. Any metal from the precursor by itself grows at this compound face's rates, though it would soon cover the face, so such growth may be false. MoBr3 leaves as fast as its vapour pressure in the model allows at 400 °C in r²SCAN+rVV10. That rate is an upper bound, and the pressure can be several powers of ten off, so any etching, onset or end of growth there is unsure. Near or below the simulated amounts of Br*, DFT's layers rebuild the face or react, so their saturation is unsure, and a real face may go on reacting.", "rev-vdW-DF2": 648.0, "optB88-vdW": 698.0}, {"member": "MoCl4", "note": "None up to 923 K in rev-vdW-DF2, r²SCAN+rVV10, optB88-vdW and RPBE. Near or below the simulated amounts of Cl*, DFT's layers rebuild the face or react, so their saturation is unsure, and a real face may go on reacting."}, {"member": "MoCl5", "note": "None up to 923 K in rev-vdW-DF2, r²SCAN+rVV10, optB88-vdW and RPBE. Near or below the simulated amounts of Cl*, DFT's layers rebuild the face or react, so their saturation is unsure, and a real face may go on reacting."}, {"member": "MoF5", "note": "None up to 923 K in rev-vdW-DF2, r²SCAN+rVV10, optB88-vdW and RPBE. MoF4 leaves as fast as its vapour pressure in the model allows at 100 °C in rev-vdW-DF2; 150 °C in optB88-vdW. That rate is an upper bound, and the pressure can be several powers of ten off, so any etching, onset or end of growth there is unsure. Near or below the simulated amounts of F*, DFT's layers rebuild the face or react, so their saturation is unsure, and a real face may go on reacting."}, {"member": "MoF6", "note": "None up to 923 K in rev-vdW-DF2, r²SCAN+rVV10, optB88-vdW and RPBE. Near or below the simulated amounts of F*, DFT's layers rebuild the face or react, so their saturation is unsure, and a real face may go on reacting."}, {"member": "MoH2Cp2", "note": "No temperature can be given in r²SCAN+rVV10 and RPBE. With shared crowding, 748 K. Any metal from the precursor by itself grows at this compound face's rates, though it would soon cover the face, so such growth may be false. The precursor's carbon has no sink in the model's main runs, so any that stays shuts the face, and limits the growth by assumption. A lack of deposition by the precursor alone, or a window's upper end, is therefore no sign that it's stable. In the other limit, if its carbon can also become graphite with no barrier, which may be too easy, the precursor alone first goes on depositing at 450 °C in rev-vdW-DF2. Only bare C atoms and chains become graphite, so any other fragments can jam the face, and delay that by over 100 K."}, {"member": "MoI4", "note": "Any metal from the precursor by itself grows at this compound face's rates, though it would soon cover the face, so such growth may be false. MoI3 leaves as fast as its vapour pressure in the model allows at 425 °C in r²SCAN+rVV10. That rate is an upper bound, and the pressure can be several powers of ten off, so any etching, onset or end of growth there is unsure. In rev-vdW-DF2 MoI4's dose is over 10,000 times its vapour pressure at 50 to 75 °C, so it would probably just condense there. The model doesn't let it, so any growth there may be false. Near or below the simulated amounts of I*, DFT's layers rebuild the face or react, so their saturation is unsure, and a real face may go on reacting.", "rev-vdW-DF2": 423.0, "r²SCAN+rVV10": 498.0, "optB88-vdW": 423.0}, {"member": "MoO2Br2", "note": "None up to 923 K in rev-vdW-DF2, r²SCAN+rVV10, optB88-vdW and RPBE. MoOBr3 or SiO leaves as fast as its vapour pressure in the model allows at 575 °C in rev-vdW-DF2; 75 °C in optB88-vdW. That rate is an upper bound, and the pressure can be several powers of ten off, so any etching, onset or end of growth there is unsure. Near or below the simulated amounts of O*, DFT's layers rebuild the face or react, so their saturation is unsure, and a real face may go on reacting."}, {"member": "MoO2Cl2", "note": "None up to 923 K in rev-vdW-DF2, r²SCAN+rVV10, optB88-vdW and RPBE. Near or below the simulated amounts of O*, DFT's layers rebuild the face or react, so their saturation is unsure, and a real face may go on reacting."}, {"member": "MoOCl4", "note": "None up to 923 K in rev-vdW-DF2, r²SCAN+rVV10, optB88-vdW and RPBE. Near or below the simulated amounts of Cl* and O*, DFT's layers rebuild the face or react, so their saturation is unsure, and a real face may go on reacting."}]}, {"quantity": "the lowest temperature at which one dose of the precursor by itself leaves a C atom a nm² in broken ligands, in K", "methods_and_checks": ["Our own mean-field simulations of thermal ALD on one face of the film, every 25 °C from 50 to 650 °C, with rate constants from plane-wave DFT: rev-vdW-DF2's structures and vibrations, and each functional's single points. Doses are 10 Pa of the precursor for 2 s and 100 Pa of each co-reactant for 10 s. optB88-vdW is close kin to rev-vdW-DF2, and RPBE has no dispersion, which can give a molecule a false barrier to landing. The model has only the film's own surface and buries free carbon only where a quantity says so, so it can miss the decomposition that ends a real window. It assumes that by-products never return, so that an uphill cycle can run, that a dose of Si or B limits itself, and that just one layer of a compound film can react in a cycle, and mixes freely. It also assumes that H and a co-reactant's own species don't crowd the precursor's, though in DFT's layers they do. Many windows rest on that, so a note gives rev-vdW-DF2's value with shared crowding where it differs. Each cycle has its own list of steps, whose choice can change a carbon-bearing precursor's growth hundreds of times, and decide whether there is any. A full layer can jam, since a step's products need their whole size in it, which can give a false lack of growth. Growth can be very sensitive to those sizes: making one residue 7% smaller cut one cycle's a hundredfold, and giving fragments that differ only in H their own sizes, in place of one, moved some onsets by over 200 K, in several functionals alike. Growth counts as the film's where it's near its composition, the precursor doesn't go on depositing with its residues, and no one foreign solid stays favoured, with over one atom a nm² of its foreign elements on the face, through all the doses (in unlimited growth, the precursor's) of the last cycle, or of most of the last ones where they swing. One usually is after some dose, so a real film may be impure. Growth doesn't count as self-limited where a longer dose of the precursor, or of a co-reactant with Al or Zn, was found to raise the deposit steeply, to several layers. All four functionals put every checked deposition from a halide, a carbonyl or RuO4 too far uphill, by about half of its enthalpy's mean size, so a lack of growth, or etching, may be false even where they agree. This model missed our pass mark against published processes (70% of each outcome right, and temperatures within 50 K, better than guessing their median and 75% in order). So did an earlier version, whose cases guided its changes. It ran at its own doses, on flat faces, and is fitted to no case, but wasn't built blind to any. Growth counted, self-limited or not, at any temperature that the paper tried, unless one foreign solid stayed favoured. The figures are rev-vdW-DF2's. Its new cases are too few for a pass. Of 6 processes that grew the metal, it grew it in 3, but all of those are just old cases with one more dose. In 6 that grew an oxide or a nitride, it grew no metal, but nothing else either. For 7 precursors, its temperatures of decomposition were a mean 219 K from the published ones (42% of the absolute temperature; +162 K with its sign), or 120 K (23%; +40 K) if their carbon can become graphite, against 85 K for guessing their median. Many of the published ones are only upper bounds, and one is disputed. On the old cases, which are no test of the changes, it grew the metal in 19 of the 24 that did (RPBE in 4, and rev-vdW-DF2 in 2 if every adsorbate crowds every other), and wrongly in 3 of the 11 that didn't. It was off by 78 K (16%; +58 K) in 18 lowest reported temperatures of growth, against 47 K for guessing, and by 267 K (50%; +255 K) in 8 of decomposition, or 126 K (24%; +37 K) with graphite, against 86 K. Temperatures outside 50 to 650 °C count as those ends, and without graphite 9 of the 15 precursors didn't decompose below 650 °C. Most of the processes that grew the metal burn the ligands of Ru, Rh or Ir, and none confirms the model's growth from a chloride, or of a silicide or an aluminide. The model also missed our pass mark on published processes for Co, Cu, Ni, Pt, W and four nitrides, with no silicide or aluminide among them. They were listed beforehand, but the model was then changed after runs on closely related cycles, and a few weren't calculated. In rev-vdW-DF2 it grew the metal in 13 of 15 that did (7 if every adsorbate crowds every other, and 4 in RPBE), though two of those were only a Cu precursor's own decomposition. The count stayed at 13 until more of nitrogen's steps were added, which made it 14, but that came after these results had been seen, so the gain is no test. It grew the metal in just 2 of 12 more that had been set aside as poorer tests. It grew a conducting nitride in 2 of 10 that did, and only from 450 °C. Of 28 that gave an oxide, another nitride or nothing, it wrongly grew the conductor in 11 (4 with that crowding), and nothing in 14. With O₂ or O₃ as the only co-reactant, all 12 processes of Co, Cu, Ni and W really gave oxides, but it gave the metal in 7. It was off by a mean 122 K (23% of the absolute temperature; +89 K with its sign) in 11 lowest reported temperatures of growth, most of all on the nitrides, against 79 K for guessing their median. In 11 temperatures of decomposition, many only bounds and none on Cu or Ni, it was off by 264 K (51%; +264 K), or 135 K (26%; +84 K) with graphite, against 66 K. Those figures count as 650 °C the 2 that didn't grow below that, and the 7 that didn't decompose (1 with graphite)."], "members": [{"member": "Mo((CH3)3CN)2(N(CH3)2)2", "note": "None up to 923 K in RPBE. Perhaps lower in rev-vdW-DF2, r²SCAN+rVV10 and optB88-vdW. Any metal from the precursor by itself grows at this compound face's rates, though it would soon cover the face, so such growth may be false. The precursor's carbon has no sink in the model's main runs, so any that stays shuts the face, and limits the growth by assumption. A lack of deposition by the precursor alone, or a window's upper end, is therefore no sign that it's stable. In the other limit, if its carbon can also become graphite with no barrier, which may be too easy, the precursor alone first goes on depositing at 550 °C in rev-vdW-DF2. Only bare C atoms and chains become graphite, so any other fragments can jam the face, and delay that by over 100 K. Near or below the simulated amounts of N*, DFT's layers rebuild the face or react, so their saturation is unsure, and a real face may go on reacting.", "r²SCAN+rVV10": 323.0, "optB88-vdW": 323.0}, {"member": "Mo(C6H6)2", "note": "None up to 923 K in RPBE. The precursor's carbon has no sink in the model's main runs, so any that stays shuts the face, and limits the growth by assumption. A lack of deposition by the precursor alone, or a window's upper end, is therefore no sign that it's stable. In the other limit, if its carbon can also become graphite with no barrier, which may be too easy, the precursor alone first goes on depositing at 525 °C in rev-vdW-DF2. Only bare C atoms and chains become graphite, so any other fragments can jam the face, and delay that by over 100 K.", "r²SCAN+rVV10": 423.0, "optB88-vdW": 598.0}, {"member": "Mo(CO)6", "note": "None up to 923 K in rev-vdW-DF2, r²SCAN+rVV10, optB88-vdW and RPBE. The precursor's carbon has no sink in the model's main runs, so any that stays shuts the face, and limits the growth by assumption. A lack of deposition by the precursor alone, or a window's upper end, is therefore no sign that it's stable. In the other limit, if its carbon can also become graphite with no barrier, which may be too easy, the precursor alone still stops up to 650 °C in rev-vdW-DF2. Other residues, or fragments that don't reach bare C, can still shut the face, so that is no sign of stability either."}, {"member": "Mo(N(CH3)2)4", "note": "None up to 923 K in RPBE. Perhaps lower in rev-vdW-DF2, r²SCAN+rVV10 and optB88-vdW. With shared crowding, none. Any metal from the precursor by itself grows at this compound face's rates, though it would soon cover the face, so such growth may be false. The precursor's carbon has no sink in the model's main runs, so any that stays shuts the face, and limits the growth by assumption. A lack of deposition by the precursor alone, or a window's upper end, is therefore no sign that it's stable. In the other limit, if its carbon can also become graphite with no barrier, which may be too easy, the precursor alone first goes on depositing at 50 °C in rev-vdW-DF2. Only bare C atoms and chains become graphite, so any other fragments can jam the face, and delay that by over 100 K. Near or below the simulated amounts of N*, DFT's layers rebuild the face or react, so their saturation is unsure, and a real face may go on reacting.", "r²SCAN+rVV10": 323.0, "optB88-vdW": 323.0}, {"member": "MoH2Cp2", "note": "None up to 923 K in RPBE. Perhaps lower in rev-vdW-DF2, r²SCAN+rVV10 and optB88-vdW. Any metal from the precursor by itself grows at this compound face's rates, though it would soon cover the face, so such growth may be false. The precursor's carbon has no sink in the model's main runs, so any that stays shuts the face, and limits the growth by assumption. A lack of deposition by the precursor alone, or a window's upper end, is therefore no sign that it's stable. In the other limit, if its carbon can also become graphite with no barrier, which may be too easy, the precursor alone first goes on depositing at 450 °C in rev-vdW-DF2. Only bare C atoms and chains become graphite, so any other fragments can jam the face, and delay that by over 100 K.", "r²SCAN+rVV10": 323.0, "optB88-vdW": 323.0}]}, {"quantity": "the lowest temperature at which the precursor by itself goes on depositing if its carbon can also become graphite with no barrier, in K", "methods_and_checks": ["Our own mean-field simulations of thermal ALD on one face of the film, every 25 °C from 50 to 650 °C, with rate constants from plane-wave DFT: rev-vdW-DF2's structures and vibrations, and each functional's single points. Doses are 10 Pa of the precursor for 2 s and 100 Pa of each co-reactant for 10 s. optB88-vdW is close kin to rev-vdW-DF2, and RPBE has no dispersion, which can give a molecule a false barrier to landing. The model has only the film's own surface and buries free carbon only where a quantity says so, so it can miss the decomposition that ends a real window. It assumes that by-products never return, so that an uphill cycle can run, that a dose of Si or B limits itself, and that just one layer of a compound film can react in a cycle, and mixes freely. It also assumes that H and a co-reactant's own species don't crowd the precursor's, though in DFT's layers they do. Many windows rest on that, so a note gives rev-vdW-DF2's value with shared crowding where it differs. Each cycle has its own list of steps, whose choice can change a carbon-bearing precursor's growth hundreds of times, and decide whether there is any. A full layer can jam, since a step's products need their whole size in it, which can give a false lack of growth. Growth can be very sensitive to those sizes: making one residue 7% smaller cut one cycle's a hundredfold, and giving fragments that differ only in H their own sizes, in place of one, moved some onsets by over 200 K, in several functionals alike. Growth counts as the film's where it's near its composition, the precursor doesn't go on depositing with its residues, and no one foreign solid stays favoured, with over one atom a nm² of its foreign elements on the face, through all the doses (in unlimited growth, the precursor's) of the last cycle, or of most of the last ones where they swing. One usually is after some dose, so a real film may be impure. Growth doesn't count as self-limited where a longer dose of the precursor, or of a co-reactant with Al or Zn, was found to raise the deposit steeply, to several layers. All four functionals put every checked deposition from a halide, a carbonyl or RuO4 too far uphill, by about half of its enthalpy's mean size, so a lack of growth, or etching, may be false even where they agree. This model missed our pass mark against published processes (70% of each outcome right, and temperatures within 50 K, better than guessing their median and 75% in order). So did an earlier version, whose cases guided its changes. It ran at its own doses, on flat faces, and is fitted to no case, but wasn't built blind to any. Growth counted, self-limited or not, at any temperature that the paper tried, unless one foreign solid stayed favoured. The figures are rev-vdW-DF2's. Its new cases are too few for a pass. Of 6 processes that grew the metal, it grew it in 3, but all of those are just old cases with one more dose. In 6 that grew an oxide or a nitride, it grew no metal, but nothing else either. For 7 precursors, its temperatures of decomposition were a mean 219 K from the published ones (42% of the absolute temperature; +162 K with its sign), or 120 K (23%; +40 K) if their carbon can become graphite, against 85 K for guessing their median. Many of the published ones are only upper bounds, and one is disputed. On the old cases, which are no test of the changes, it grew the metal in 19 of the 24 that did (RPBE in 4, and rev-vdW-DF2 in 2 if every adsorbate crowds every other), and wrongly in 3 of the 11 that didn't. It was off by 78 K (16%; +58 K) in 18 lowest reported temperatures of growth, against 47 K for guessing, and by 267 K (50%; +255 K) in 8 of decomposition, or 126 K (24%; +37 K) with graphite, against 86 K. Temperatures outside 50 to 650 °C count as those ends, and without graphite 9 of the 15 precursors didn't decompose below 650 °C. Most of the processes that grew the metal burn the ligands of Ru, Rh or Ir, and none confirms the model's growth from a chloride, or of a silicide or an aluminide. The model also missed our pass mark on published processes for Co, Cu, Ni, Pt, W and four nitrides, with no silicide or aluminide among them. They were listed beforehand, but the model was then changed after runs on closely related cycles, and a few weren't calculated. In rev-vdW-DF2 it grew the metal in 13 of 15 that did (7 if every adsorbate crowds every other, and 4 in RPBE), though two of those were only a Cu precursor's own decomposition. The count stayed at 13 until more of nitrogen's steps were added, which made it 14, but that came after these results had been seen, so the gain is no test. It grew the metal in just 2 of 12 more that had been set aside as poorer tests. It grew a conducting nitride in 2 of 10 that did, and only from 450 °C. Of 28 that gave an oxide, another nitride or nothing, it wrongly grew the conductor in 11 (4 with that crowding), and nothing in 14. With O₂ or O₃ as the only co-reactant, all 12 processes of Co, Cu, Ni and W really gave oxides, but it gave the metal in 7. It was off by a mean 122 K (23% of the absolute temperature; +89 K with its sign) in 11 lowest reported temperatures of growth, most of all on the nitrides, against 79 K for guessing their median. In 11 temperatures of decomposition, many only bounds and none on Cu or Ni, it was off by 264 K (51%; +264 K), or 135 K (26%; +84 K) with graphite, against 66 K. Those figures count as 650 °C the 2 that didn't grow below that, and the 7 that didn't decompose (1 with graphite)."], "members": [{"member": "Mo((CH3)3CN)2(N(CH3)2)2", "note": "No temperature can be given in RPBE. Any metal from the precursor by itself grows at this compound face's rates, though it would soon cover the face, so such growth may be false. The precursor's carbon has no sink in the model's main runs, so any that stays shuts the face, and limits the growth by assumption. A lack of deposition by the precursor alone, or a window's upper end, is therefore no sign that it's stable. In the other limit, if its carbon can also become graphite with no barrier, which may be too easy, the precursor alone first goes on depositing at 550 °C in rev-vdW-DF2. Only bare C atoms and chains become graphite, so any other fragments can jam the face, and delay that by over 100 K. Near or below the simulated amounts of N*, DFT's layers rebuild the face or react, so their saturation is unsure, and a real face may go on reacting.", "r²SCAN+rVV10": 923.0}, {"member": "Mo(C6H6)2", "note": "No temperature can be given in RPBE. The precursor's carbon has no sink in the model's main runs, so any that stays shuts the face, and limits the growth by assumption. A lack of deposition by the precursor alone, or a window's upper end, is therefore no sign that it's stable. In the other limit, if its carbon can also become graphite with no barrier, which may be too easy, the precursor alone first goes on depositing at 525 °C in rev-vdW-DF2. Only bare C atoms and chains become graphite, so any other fragments can jam the face, and delay that by over 100 K."}, {"member": "Mo(CO)6", "note": "No temperature can be given in rev-vdW-DF2, r²SCAN+rVV10, optB88-vdW and RPBE. The precursor's carbon has no sink in the model's main runs, so any that stays shuts the face, and limits the growth by assumption. A lack of deposition by the precursor alone, or a window's upper end, is therefore no sign that it's stable. In the other limit, if its carbon can also become graphite with no barrier, which may be too easy, the precursor alone still stops up to 650 °C in rev-vdW-DF2. Other residues, or fragments that don't reach bare C, can still shut the face, so that is no sign of stability either."}, {"member": "Mo(N(CH3)2)4", "note": "No temperature can be given in RPBE. Perhaps lower in rev-vdW-DF2 and optB88-vdW. Any metal from the precursor by itself grows at this compound face's rates, though it would soon cover the face, so such growth may be false. The precursor's carbon has no sink in the model's main runs, so any that stays shuts the face, and limits the growth by assumption. A lack of deposition by the precursor alone, or a window's upper end, is therefore no sign that it's stable. In the other limit, if its carbon can also become graphite with no barrier, which may be too easy, the precursor alone first goes on depositing at 50 °C in rev-vdW-DF2. Only bare C atoms and chains become graphite, so any other fragments can jam the face, and delay that by over 100 K. Near or below the simulated amounts of N*, DFT's layers rebuild the face or react, so their saturation is unsure, and a real face may go on reacting.", "rev-vdW-DF2": 323.0, "r²SCAN+rVV10": 348.0, "optB88-vdW": 323.0}, {"member": "MoH2Cp2", "note": "No temperature can be given in RPBE. Any metal from the precursor by itself grows at this compound face's rates, though it would soon cover the face, so such growth may be false. The precursor's carbon has no sink in the model's main runs, so any that stays shuts the face, and limits the growth by assumption. A lack of deposition by the precursor alone, or a window's upper end, is therefore no sign that it's stable. In the other limit, if its carbon can also become graphite with no barrier, which may be too easy, the precursor alone first goes on depositing at 450 °C in rev-vdW-DF2. Only bare C atoms and chains become graphite, so any other fragments can jam the face, and delay that by over 100 K.", "optB88-vdW": 698.0}]}, {"quantity": "the width of the film's window of self-limited growth up to 400 °C, in K (25 for each temperature in it)", "methods_and_checks": ["Our own mean-field simulations of thermal ALD on one face of the film, every 25 °C from 50 to 650 °C, with rate constants from plane-wave DFT: rev-vdW-DF2's structures and vibrations, and each functional's single points. Doses are 10 Pa of the precursor for 2 s and 100 Pa of each co-reactant for 10 s. optB88-vdW is close kin to rev-vdW-DF2, and RPBE has no dispersion, which can give a molecule a false barrier to landing. The model has only the film's own surface and buries free carbon only where a quantity says so, so it can miss the decomposition that ends a real window. It assumes that by-products never return, so that an uphill cycle can run, that a dose of Si or B limits itself, and that just one layer of a compound film can react in a cycle, and mixes freely. It also assumes that H and a co-reactant's own species don't crowd the precursor's, though in DFT's layers they do. Many windows rest on that, so a note gives rev-vdW-DF2's value with shared crowding where it differs. Each cycle has its own list of steps, whose choice can change a carbon-bearing precursor's growth hundreds of times, and decide whether there is any. A full layer can jam, since a step's products need their whole size in it, which can give a false lack of growth. Growth can be very sensitive to those sizes: making one residue 7% smaller cut one cycle's a hundredfold, and giving fragments that differ only in H their own sizes, in place of one, moved some onsets by over 200 K, in several functionals alike. Growth counts as the film's where it's near its composition, the precursor doesn't go on depositing with its residues, and no one foreign solid stays favoured, with over one atom a nm² of its foreign elements on the face, through all the doses (in unlimited growth, the precursor's) of the last cycle, or of most of the last ones where they swing. One usually is after some dose, so a real film may be impure. Growth doesn't count as self-limited where a longer dose of the precursor, or of a co-reactant with Al or Zn, was found to raise the deposit steeply, to several layers. All four functionals put every checked deposition from a halide, a carbonyl or RuO4 too far uphill, by about half of its enthalpy's mean size, so a lack of growth, or etching, may be false even where they agree. This model missed our pass mark against published processes (70% of each outcome right, and temperatures within 50 K, better than guessing their median and 75% in order). So did an earlier version, whose cases guided its changes. It ran at its own doses, on flat faces, and is fitted to no case, but wasn't built blind to any. Growth counted, self-limited or not, at any temperature that the paper tried, unless one foreign solid stayed favoured. The figures are rev-vdW-DF2's. Its new cases are too few for a pass. Of 6 processes that grew the metal, it grew it in 3, but all of those are just old cases with one more dose. In 6 that grew an oxide or a nitride, it grew no metal, but nothing else either. For 7 precursors, its temperatures of decomposition were a mean 219 K from the published ones (42% of the absolute temperature; +162 K with its sign), or 120 K (23%; +40 K) if their carbon can become graphite, against 85 K for guessing their median. Many of the published ones are only upper bounds, and one is disputed. On the old cases, which are no test of the changes, it grew the metal in 19 of the 24 that did (RPBE in 4, and rev-vdW-DF2 in 2 if every adsorbate crowds every other), and wrongly in 3 of the 11 that didn't. It was off by 78 K (16%; +58 K) in 18 lowest reported temperatures of growth, against 47 K for guessing, and by 267 K (50%; +255 K) in 8 of decomposition, or 126 K (24%; +37 K) with graphite, against 86 K. Temperatures outside 50 to 650 °C count as those ends, and without graphite 9 of the 15 precursors didn't decompose below 650 °C. Most of the processes that grew the metal burn the ligands of Ru, Rh or Ir, and none confirms the model's growth from a chloride, or of a silicide or an aluminide. The model also missed our pass mark on published processes for Co, Cu, Ni, Pt, W and four nitrides, with no silicide or aluminide among them. They were listed beforehand, but the model was then changed after runs on closely related cycles, and a few weren't calculated. In rev-vdW-DF2 it grew the metal in 13 of 15 that did (7 if every adsorbate crowds every other, and 4 in RPBE), though two of those were only a Cu precursor's own decomposition. The count stayed at 13 until more of nitrogen's steps were added, which made it 14, but that came after these results had been seen, so the gain is no test. It grew the metal in just 2 of 12 more that had been set aside as poorer tests. It grew a conducting nitride in 2 of 10 that did, and only from 450 °C. Of 28 that gave an oxide, another nitride or nothing, it wrongly grew the conductor in 11 (4 with that crowding), and nothing in 14. With O₂ or O₃ as the only co-reactant, all 12 processes of Co, Cu, Ni and W really gave oxides, but it gave the metal in 7. It was off by a mean 122 K (23% of the absolute temperature; +89 K with its sign) in 11 lowest reported temperatures of growth, most of all on the nitrides, against 79 K for guessing their median. In 11 temperatures of decomposition, many only bounds and none on Cu or Ni, it was off by 264 K (51%; +264 K), or 135 K (26%; +84 K) with graphite, against 66 K. Those figures count as 650 °C the 2 that didn't grow below that, and the 7 that didn't decompose (1 with graphite)."], "members": [{"member": "Mo((CH3)3CN)2(N(CH3)2)2", "note": "Any metal from the precursor by itself grows at this compound face's rates, though it would soon cover the face, so such growth may be false. The precursor's carbon has no sink in the model's main runs, so any that stays shuts the face, and limits the growth by assumption. A lack of deposition by the precursor alone, or a window's upper end, is therefore no sign that it's stable. In the other limit, if its carbon can also become graphite with no barrier, which may be too easy, the precursor alone first goes on depositing at 550 °C in rev-vdW-DF2. Only bare C atoms and chains become graphite, so any other fragments can jam the face, and delay that by over 100 K. Near or below the simulated amounts of Cl* and N*, DFT's layers rebuild the face or react, so their saturation is unsure, and a real face may go on reacting.", "rev-vdW-DF2": 0.0, "r²SCAN+rVV10": 0.0, "optB88-vdW": 0.0, "RPBE": 0.0}, {"member": "Mo(C6H6)2", "note": "The precursor's carbon has no sink in the model's main runs, so any that stays shuts the face, and limits the growth by assumption. A lack of deposition by the precursor alone, or a window's upper end, is therefore no sign that it's stable. In the other limit, if its carbon can also become graphite with no barrier, which may be too easy, the precursor alone first goes on depositing at 525 °C in rev-vdW-DF2. Only bare C atoms and chains become graphite, so any other fragments can jam the face, and delay that by over 100 K. ", "rev-vdW-DF2": 0.0, "r²SCAN+rVV10": 0.0, "optB88-vdW": 0.0, "RPBE": 0.0}, {"member": "Mo(CO)6", "note": "The precursor's carbon has no sink in the model's main runs, so any that stays shuts the face, and limits the growth by assumption. A lack of deposition by the precursor alone, or a window's upper end, is therefore no sign that it's stable. In the other limit, if its carbon can also become graphite with no barrier, which may be too easy, the precursor alone still stops up to 650 °C in rev-vdW-DF2. Other residues, or fragments that don't reach bare C, can still shut the face, so that is no sign of stability either. ", "rev-vdW-DF2": 0.0, "r²SCAN+rVV10": 0.0, "optB88-vdW": 0.0, "RPBE": 0.0}, {"member": "Mo(N(CH3)2)4", "note": "Any metal from the precursor by itself grows at this compound face's rates, though it would soon cover the face, so such growth may be false. The precursor's carbon has no sink in the model's main runs, so any that stays shuts the face, and limits the growth by assumption. A lack of deposition by the precursor alone, or a window's upper end, is therefore no sign that it's stable. In the other limit, if its carbon can also become graphite with no barrier, which may be too easy, the precursor alone first goes on depositing at 50 °C in rev-vdW-DF2. Only bare C atoms and chains become graphite, so any other fragments can jam the face, and delay that by over 100 K. Near or below the simulated amounts of Cl* and N*, DFT's layers rebuild the face or react, so their saturation is unsure, and a real face may go on reacting.", "rev-vdW-DF2": 0.0, "r²SCAN+rVV10": 0.0, "optB88-vdW": 0.0, "RPBE": 0.0}, {"member": "Mo(PF3)6", "rev-vdW-DF2": 0.0, "r²SCAN+rVV10": 0.0, "optB88-vdW": 0.0, "RPBE": 0.0}, {"member": "MoBr4", "note": "Any metal from the precursor by itself grows at this compound face's rates, though it would soon cover the face, so such growth may be false. MoBr3 leaves as fast as its vapour pressure in the model allows at 400 °C in r²SCAN+rVV10. That rate is an upper bound, and the pressure can be several powers of ten off, so any etching, onset or end of growth there is unsure. Up to 400 °C the film is etched as MoBr3 in only some functionals (400 °C in RPBE), so that may be their error. At 400 °C that gas's vapour pressure is about 1e-4 Pa in rev-vdW-DF2, 1e-5 Pa in r²SCAN+rVV10, 1e-4 Pa in optB88-vdW and 1e8 Pa in RPBE. In rev-vdW-DF2 at 375 to 400 °C a dose converts or removes nearly all of the main solid in the one layer within reach, so with a deeper reach it might go on. Near or below the simulated amounts of Br* and Cl*, DFT's layers rebuild the face or react, so their saturation is unsure, and a real face may go on reacting.", "rev-vdW-DF2": 0.0, "r²SCAN+rVV10": 0.0, "optB88-vdW": 0.0, "RPBE": 0.0}, {"member": "MoCl4", "note": "In rev-vdW-DF2 at 250 to 400 °C a dose converts or removes nearly all of the main solid in the one layer within reach, so with a deeper reach it might go on. Near or below the simulated amounts of Cl*, DFT's layers rebuild the face or react, so their saturation is unsure, and a real face may go on reacting.", "rev-vdW-DF2": 0.0, "r²SCAN+rVV10": 0.0, "optB88-vdW": 0.0, "RPBE": 0.0}, {"member": "MoCl5", "note": "MoCl4 leaves as fast as its vapour pressure in the model allows at 50 °C in optB88-vdW. That rate is an upper bound, and the pressure can be several powers of ten off, so any etching, onset or end of growth there is unsure. In rev-vdW-DF2 at 225 to 400 °C a dose converts or removes nearly all of the main solid in the one layer within reach, so with a deeper reach it might go on. Near or below the simulated amounts of Cl*, DFT's layers rebuild the face or react, so their saturation is unsure, and a real face may go on reacting.", "rev-vdW-DF2": 0.0, "r²SCAN+rVV10": 0.0, "optB88-vdW": 0.0, "RPBE": 0.0}, {"member": "MoF5", "note": "MoF4 leaves as fast as its vapour pressure in the model allows at 100 °C in rev-vdW-DF2; 150 °C in optB88-vdW. That rate is an upper bound, and the pressure can be several powers of ten off, so any etching, onset or end of growth there is unsure. At 300 °C in r²SCAN+rVV10 the cycles don't settle, but swing, and their mean is given. Such swings need the model's uniform layer, and may not be real. Near or below the simulated amounts of Cl* and F*, DFT's layers rebuild the face or react, so their saturation is unsure, and a real face may go on reacting.", "rev-vdW-DF2": 0.0, "r²SCAN+rVV10": 0.0, "optB88-vdW": 0.0, "RPBE": 0.0}, {"member": "MoF6", "note": "At 275 to 300 °C in r²SCAN+rVV10 the cycles don't settle, but swing, and their mean is given. Such swings need the model's uniform layer, and may not be real. Near or below the simulated amounts of Cl* and F*, DFT's layers rebuild the face or react, so their saturation is unsure, and a real face may go on reacting.", "rev-vdW-DF2": 0.0, "r²SCAN+rVV10": 0.0, "optB88-vdW": 0.0, "RPBE": 0.0}, {"member": "MoH2Cp2", "note": "Any metal from the precursor by itself grows at this compound face's rates, though it would soon cover the face, so such growth may be false. The precursor's carbon has no sink in the model's main runs, so any that stays shuts the face, and limits the growth by assumption. A lack of deposition by the precursor alone, or a window's upper end, is therefore no sign that it's stable. In the other limit, if its carbon can also become graphite with no barrier, which may be too easy, the precursor alone first goes on depositing at 450 °C in rev-vdW-DF2. Only bare C atoms and chains become graphite, so any other fragments can jam the face, and delay that by over 100 K. ", "rev-vdW-DF2": 0.0, "r²SCAN+rVV10": 0.0, "optB88-vdW": 0.0, "RPBE": 0.0}, {"member": "MoI4", "note": "Any metal from the precursor by itself grows at this compound face's rates, though it would soon cover the face, so such growth may be false. MoI3 leaves as fast as its vapour pressure in the model allows at 425 °C in r²SCAN+rVV10. That rate is an upper bound, and the pressure can be several powers of ten off, so any etching, onset or end of growth there is unsure. In rev-vdW-DF2 MoI4's dose is over 10,000 times its vapour pressure at 50 to 75 °C, so it would probably just condense there. The model doesn't let it, so any growth there may be false. Near or below the simulated amounts of Cl* and I*, DFT's layers rebuild the face or react, so their saturation is unsure, and a real face may go on reacting.", "rev-vdW-DF2": 0.0, "r²SCAN+rVV10": 0.0, "optB88-vdW": 0.0, "RPBE": 0.0}, {"member": "MoO2Br2", "note": "MoOBr3 or SiO leaves as fast as its vapour pressure in the model allows at 550 to 650 °C in rev-vdW-DF2; 75 and 550 to 650 °C in optB88-vdW. That rate is an upper bound, and the pressure can be several powers of ten off, so any etching, onset or end of growth there is unsure. Near or below the simulated amounts of O*, DFT's layers rebuild the face or react, so their saturation is unsure, and a real face may go on reacting.", "rev-vdW-DF2": 0.0, "r²SCAN+rVV10": 0.0, "optB88-vdW": 0.0, "RPBE": 0.0}, {"member": "MoO2Cl2", "note": "SiO leaves as fast as its vapour pressure in the model allows at 550 to 650 °C in rev-vdW-DF2; 575 to 650 °C in optB88-vdW. That rate is an upper bound, and the pressure can be several powers of ten off, so any etching, onset or end of growth there is unsure. At 375 to 400 °C in rev-vdW-DF2 the cycles don't settle, but swing, and their mean is given. Such swings need the model's uniform layer, and may not be real. Up to 400 °C the film is etched as MoOCl3 in only some functionals (400 °C in rev-vdW-DF2), so that may be their error. Near or below the simulated amounts of O*, DFT's layers rebuild the face or react, so their saturation is unsure, and a real face may go on reacting.", "rev-vdW-DF2": 0.0, "r²SCAN+rVV10": 0.0, "optB88-vdW": 0.0, "RPBE": 0.0}, {"member": "MoOCl4", "note": "In rev-vdW-DF2 at 225 to 400 °C a dose converts or removes nearly all of the main solid in the one layer within reach, so with a deeper reach it might go on. Near or below the simulated amounts of Cl* and O*, DFT's layers rebuild the face or react, so their saturation is unsure, and a real face may go on reacting.", "rev-vdW-DF2": 0.0, "r²SCAN+rVV10": 0.0, "optB88-vdW": 0.0, "RPBE": 0.0}], "agreement": {"margin": 25.0, "all methods but RPBE": {"on_each_member's_sign": {"agree": 0, "disagree": 0, "too_close_to_tell": 15}, "on_each_pair's_order": {"agree": 0, "disagree": 0, "too_close_to_tell": 105}}, "all methods": {"on_each_member's_sign": {"agree": 0, "disagree": 0, "too_close_to_tell": 15}, "on_each_pair's_order": {"agree": 0, "disagree": 0, "too_close_to_tell": 105}}, "r²SCAN+rVV10 against rev-vdW-DF2": {"on_each_member's_sign": {"agree": 0, "disagree": 0, "too_close_to_tell": 15}, "on_each_pair's_order": {"agree": 0, "disagree": 0, "too_close_to_tell": 105}, "mean_difference": 0.0, "mean_absolute_difference_as_percent_of_the_mean_size": null, "mean_absolute_difference_in_changes_between_members_as_percent_of_their_mean_size": null}, "optB88-vdW against rev-vdW-DF2": {"on_each_member's_sign": {"agree": 0, "disagree": 0, "too_close_to_tell": 15}, "on_each_pair's_order": {"agree": 0, "disagree": 0, "too_close_to_tell": 105}, "mean_difference": 0.0, "mean_absolute_difference_as_percent_of_the_mean_size": null, "mean_absolute_difference_in_changes_between_members_as_percent_of_their_mean_size": null}, "RPBE against rev-vdW-DF2": {"on_each_member's_sign": {"agree": 0, "disagree": 0, "too_close_to_tell": 15}, "on_each_pair's_order": {"agree": 0, "disagree": 0, "too_close_to_tell": 105}, "mean_difference": 0.0, "mean_absolute_difference_as_percent_of_the_mean_size": null, "mean_absolute_difference_in_changes_between_members_as_percent_of_their_mean_size": null}}}]}